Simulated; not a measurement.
{"subject": "Segregation of Cl to the Σ3 (112)[1-10] symmetric tilt boundary of Rh (fcc)", "series": ["Guests at the Σ3 (112)[1-10] symmetric tilt boundary of Rh (fcc), in which the guest changes", "Cl at the grain boundaries of Rh (fcc), in which the boundary changes", "Cl at the Σ3 (112)[1-10] symmetric tilt boundary of fcc metals, in which the host changes"], "method": "Plane-wave PAW r²SCAN, at a cutoff of 450 eV, with no spin–orbit coupling, zero-point energy or entropy. The periodic cell has 128 sites and one guest for every 0.71 nm² of the boundary, 8.5 Å from its images. Its size is fixed, and its second boundary, whose atoms are held, is 12.6 Å away. The learned potential PET-MAD proposed forms at the boundary from 53 starts. r²SCAN relaxed 6 of those forms, mostly the likeliest to be lowest. The perfect crystal, in a cell of 108 sites, was searched likewise. The starts had the guest both on sites and in holes, and an atom that it replaces goes to the perfect crystal. A guest beside a vacancy wasn't tried, and a large one may lie lower there. Relaxations ran to 0.015 eV/Å, looser than the program's default, on 5 k-points with a Gaussian smearing of 0.25 eV. Each energy is a single point on 33 k-points, at a smearing of 0.15 eV, with a search for lower electronic states, extrapolated to no smearing. In those the program solves a few k-points and interpolates to the rest, which isn't its default, and the search's trials take a coarser mesh. The other cells' meshes are about as dense. The other methods are such single points on r²SCAN's lowest structures, scaled to their own volume of Rh: PBEsol (390 eV, lengths × 0.9943) and RPBE (390 eV, lengths × 1.0142). Neighbours are an element's atoms up to 1.25 times as far as its nearest. A segregation energy is a form's energy less that of the guest's lowest form in the perfect crystal, so a negative one means that the boundary binds it. Whether the guest would dissolve or precipitate isn't tested.", "known_errors": "In our tests on 14 cases in metals, twice the area moved the lowest segregation energy by 0.04 eV on average (6% of the mean size, and at most 0.20 eV), and the change in the work of separation by 0.05 eV on average (5% of the mean size, and at most 0.39 eV). Harder searches on other potentials found a form over 0.05 eV lower, in the bulk or at the boundary, in none of 40 random cases, and on the faces in 1 of 40.", "lab_check": "This sort missed its lab check, of segregation energies in metals. Differences between guests' enthalpies in one metal were off by 0.43 eV, or 139% of their measured size. The median of three of our higher-energy boundaries stood for a polycrystal. Ours is the lowest site's energy at 0 K, while a measurement is made hot, and averages over many sites.", "clean_boundary": {"method": "r²SCAN", "crystal": "fcc", "sigma": 3, "disorientation_deg": 60.0, "energy_J_m2": 0.969, "excess_volume_A": 0.21, "work_of_separation_J_m2": 4.25, "roomiest_hole_radius_A": 2.03, "roomiest_hole_radius_in_the_bulk_A": 1.9, "repeat_in_coincidence_cells": 1, "found_by": "A search of 2,551 trials on interatomic potentials, ranked by the learned PET-MAD, varied the grains' slide, the boundary's number of atoms and its repeat, at the crystal's composition. r²SCAN relaxed the lowest candidates, and this is the lowest of those that ended soundly, or the simplest that ties with it."}, "in_the_perfect_crystal": [{"form": "in place of Rh", "r²SCAN": {"site_without_the_guest": {"neighbours": "12 Rh at a mean 2.69 Å", "Voronoi_volume_A3": 13.7}, "guest_off_that_site_A": 0.48, "guest_to_neighbours_A": {"Rh": [2.37, 2.37, 2.41, 2.74, 2.74, 2.78, 2.78, 2.82, 2.82]}, "guest_Voronoi_volume_A3": 14.3, "largest_move_of_the_host_A": 0.08, "guest_Bader_charge_e": -0.4}}], "at_the_boundary": [{"form": "in place of Rh, 1.4 Å from the plane (the roomiest site)", "such_places_per_nm2": 11.31, "r²SCAN": {"site_without_the_guest": {"neighbours": "11 Rh at a mean 2.70 Å", "Voronoi_volume_A3": 14.8}, "guest_off_that_site_A": 0.65, "guest_to_neighbours_A": {"Rh": [2.34, 2.36, 2.49, 2.66, 2.79, 2.88]}, "guest_Voronoi_volume_A3": 15.7, "largest_move_of_the_host_A": 0.09, "guest_Bader_charge_e": -0.39, "segregation_energy_eV": -1.16}}, {"form": "in place of Rh, 0.5 Å from the plane", "such_places_per_nm2": 11.31, "r²SCAN": {"site_without_the_guest": {"neighbours": "10 Rh at a mean 2.65 Å", "Voronoi_volume_A3": 14.6}, "guest_off_that_site_A": 0.53, "guest_to_neighbours_A": {"Rh": [2.35, 2.36, 2.36, 2.81, 2.82, 2.82, 2.82]}, "guest_Voronoi_volume_A3": 15.4, "largest_move_of_the_host_A": 0.12, "guest_Bader_charge_e": -0.41, "segregation_energy_eV": -1.07}}, {"form": "in place of Rh, 1.1 Å from the plane", "such_places_per_nm2": 11.31, "r²SCAN": {"site_without_the_guest": {"neighbours": "11 Rh at a mean 2.65 Å", "Voronoi_volume_A3": 13.8}, "guest_off_that_site_A": 0.6, "guest_to_neighbours_A": {"Rh": [2.3, 2.3, 2.36, 2.36, 2.85, 2.85]}, "guest_Voronoi_volume_A3": 14.3, "largest_move_of_the_host_A": 0.1, "guest_Bader_charge_e": -0.4, "segregation_energy_eV": -0.62}}, {"form": "in place of Rh, 3.6 Å from the plane", "such_places_per_nm2": 11.31, "r²SCAN": {"site_without_the_guest": {"neighbours": "12 Rh at a mean 2.69 Å", "Voronoi_volume_A3": 13.7}, "guest_off_that_site_A": 0.47, "guest_to_neighbours_A": {"Rh": [2.4, 2.4, 2.45, 2.46, 2.68, 2.79, 2.8]}, "guest_Voronoi_volume_A3": 14.2, "largest_move_of_the_host_A": 0.12, "guest_Bader_charge_e": -0.41, "segregation_energy_eV": -0.19}}, {"form": "interstitial, on the plane", "such_places_per_nm2": 11.31, "r²SCAN": {"nearest_site_of_the_clean_cell_A": 1.63, "guest_to_neighbours_A": {"Rh": [2.18, 2.24, 2.24, 2.24, 2.27]}, "guest_Voronoi_volume_A3": 12.9, "largest_move_of_the_host_A": 0.63, "guest_Bader_charge_e": -0.4, "segregation_energy_eV": -0.18}}, {"form": "in place of Rh, 2.3 Å from the plane (the tightest site)", "such_places_per_nm2": 11.31, "r²SCAN": {"site_without_the_guest": {"neighbours": "12 Rh at a mean 2.68 Å", "Voronoi_volume_A3": 13.6}, "guest_off_that_site_A": 0.65, "guest_to_neighbours_A": {"Rh": [2.34, 2.34, 2.34, 2.35, 2.77, 2.78, 2.83, 2.83]}, "guest_Voronoi_volume_A3": 14.1, "largest_move_of_the_host_A": 0.09, "guest_Bader_charge_e": -0.4, "segregation_energy_eV": -0.16}}], "lowest_form": {"segregation_energy_eV": {"r²SCAN": -1.16, "PBEsol": -1.12, "RPBE": -1.04}, "agreement": "The methods agree on the sign. In r²SCAN, PBEsol and RPBE the boundary binds the guest. They span 0.12 eV, or 10% of the largest."}, "cohesion": {"method": "The cell is parted at the weakest cut that was found for the clean boundary (others may be as weak) by 13 Å of vacuum, with a dipole correction, and relaxed. The change in the work of separation is the guest's energy on the faces less that in its lowest form at the boundary (Rice and Wang's measure), so a positive one strengthens it and a negative one embrittles it. This is ideal brittle parting, with no plasticity, and it matters only as far as the guest gathers there. r²SCAN relaxed 5 of the potential's forms on the faces.", "lab_check": "This sort passed its lab check, of the sign of a guest's effect on cohesion in metals. Most of those measurements are loose, and the size of the change is unchecked.", "with_the_guest_in_its_lowest_form_on_or_just_under_either_face": {"form": "added, 1.9 Å beyond the outermost plane of a face", "r²SCAN": {"guest_to_neighbours_A": {"Rh": [2.35, 2.35]}, "largest_move_of_the_host_A": 0.07, "guest_Bader_charge_e": -0.44, "change_in_work_function_eV": 0.42, "segregation_energy_eV": -5.33}, "change_in_work_of_separation_eV_per_guest": {"r²SCAN": -4.17, "PBEsol": -4.1, "RPBE": -4.09}, "at_this_coverage": {"r²SCAN": {"J_m2": -0.94, "percent_of_the_clean_work": -22.2}}, "agreement": "The methods agree on the sign. In r²SCAN, PBEsol and RPBE it lowers the work of separation of the boundary. They span 0.08 eV, or 2% of the largest."}, "with_the_guest_left_where_that_cut_finds_it": {"form": "1.9 Å beyond the outermost plane of a face, with one Rh site left empty on the other face", "r²SCAN": {"site_without_the_guest": {"neighbours": "10 Rh at a mean 2.69 Å"}, "guest_to_neighbours_A": {"Rh": [2.34, 2.35]}, "largest_move_of_the_host_A": 0.07, "guest_Bader_charge_e": -0.44, "change_in_work_function_eV": 0.42, "segregation_energy_eV": -3.75}, "change_in_work_of_separation_eV_per_guest": {"r²SCAN": -2.6, "PBEsol": -2.3, "RPBE": -2.64}, "at_this_coverage": {"r²SCAN": {"J_m2": -0.59, "percent_of_the_clean_work": -13.9}}, "agreement": "The methods agree on the sign. In r²SCAN, PBEsol and RPBE it lowers the work of this parting, which isn't the easiest. They span 0.34 eV, or 13% of the largest."}}, "structure": {"about": "The lowest form at the boundary, relaxed in r²SCAN, in Å, from the guest outwards. The boundary is normal to z.", "cell": [[5.375, 6.583, 0.0], [-5.375, 6.583, 0.0], [0.0, 0.0, 25.238]], "atoms": "Cl 0.00 0.00 0.00; Rh -0.24 2.15 0.88; Rh -0.24 -1.29 1.97; Rh 2.43 -0.12 -0.56; Rh 1.11 -2.42 0.03; Rh 1.12 2.09 -1.47; Rh -1.61 -2.38 0.02; Rh -1.62 2.06 -1.46; Rh -2.95 -0.13 -0.60; Rh 1.11 0.92 2.77; Rh 1.09 -0.17 -2.98; Rh -0.25 -2.35 -2.28; Rh -1.59 0.91 2.76; Rh 2.45 2.13 0.87; Rh 2.45 -1.25 1.94; Rh -1.59 -0.17 -2.96; Rh -2.93 2.08 0.85; Rh -2.93 -1.23 1.92; Rh 2.42 -2.33 -2.27; Rh -0.25 2.02 -3.76; Rh -2.92 -2.33 -2.27; Rh 1.09 4.24 0.02; Rh -1.59 4.22 0.03; Rh 1.11 -1.29 4.24; Rh -0.25 -4.49 0.86; Rh -0.25 3.13 3.38; Rh -1.59 -1.29 4.23; Rh 3.79 0.90 2.74; Rh 3.77 -0.16 -2.95; Rh -0.26 4.24 -2.27; Rh -0.25 -3.47 3.39; Rh 1.09 -4.57 -1.44; Rh 2.44 2.03 -3.77; Rh -1.59 -4.55 -1.44; Rh 5.10 -0.14 -0.58; Rh -0.25 0.92 5.05; Rh -4.28 0.90 2.73; Rh -2.94 2.03 -3.77; Rh -4.28 -0.16 -2.96; Rh 2.44 3.13 3.38; Rh 1.09 -2.37 -4.58; Rh -0.25 -0.16 -5.28; Rh -1.59 -2.37 -4.58; Rh 2.44 -3.46 3.37; Rh 2.44 0.92 5.04; Rh -0.25 5.35 1.93; Rh 3.79 -1.29 4.22; Rh 2.44 -0.16 -5.30; Rh -2.93 0.91 5.04; Rh -0.25 -4.57 -3.77; Rh -2.95 -0.17 -5.30; Rh -4.28 -1.28 4.21; Rh 1.09 4.22 -4.57; Rh -1.60 4.22 -4.57; Rh 1.09 2.02 -6.09; Rh -1.59 2.02 -6.09; Rh 1.10 3.11 5.74; Rh -0.25 -1.29 6.55; Rh -1.59 3.11 5.74; Rh 1.10 -3.48 5.74; Rh -1.59 -3.48 5.74; Rh 2.44 -1.29 6.55; Rh -2.94 -1.29 6.55; Rh -0.25 -2.37 -6.90; Rh 5.12 -0.16 -5.28; Rh 1.10 0.91 7.35; Rh -1.59 0.91 7.35; Rh -0.24 -5.67 5.04; Rh 1.09 -0.19 -7.59; Rh 1.09 -4.56 -6.09; Rh 2.44 -2.38 -6.90; Rh -1.59 -0.19 -7.59; Rh -1.59 -4.56 -6.09; Rh -2.94 -2.38 -6.90; Rh -0.25 4.21 -6.90; Rh 3.79 0.91 7.35; Rh -0.25 5.29 6.55; Rh 3.78 -0.19 -7.58; Rh -4.28 0.91 7.35; Rh -0.25 3.11 8.06; Rh -0.25 2.02 -8.42; Rh -4.28 -0.19 -7.58; Rh -0.25 -3.47 8.07; Rh 2.44 3.11 8.06; Rh 2.44 2.02 -8.42; Rh 1.10 -1.28 8.87; Rh -1.59 -1.28 8.87; Rh 2.44 -3.47 8.06; Rh -2.93 2.02 -8.42; Rh -0.25 -4.57 -8.42; Rh 1.10 -2.40 -9.26; Rh -1.59 -2.40 -9.26; Rh -0.25 0.91 9.68; Rh 3.79 -1.28 8.87; Rh -0.25 -0.18 -9.88; Rh -4.28 -1.28 8.87; Rh 2.44 0.91 9.68; Rh -2.94 0.91 9.68; Rh 2.44 -0.18 -9.88; Rh 1.10 4.18 -9.26; Rh -1.59 4.18 -9.26; Rh -2.94 -0.18 -9.88; Rh 1.10 3.09 10.37; Rh 1.10 1.95 -10.70; Rh -1.59 3.10 10.37; Rh -1.59 1.95 -10.70; Rh 1.10 -3.49 10.37; Rh -1.59 -3.49 10.37; Rh 5.13 -0.18 -9.88; Rh -0.25 -5.68 9.68; Rh -0.25 -1.28 11.20; Rh 2.44 -1.28 11.20; Rh -2.93 -1.28 11.20; Rh 1.10 -4.63 -10.70; Rh -1.59 -4.63 -10.70; Rh 1.10 -1.34 -11.76; Rh -1.59 -1.34 -11.76; Rh 1.10 0.89 12.04; Rh -1.59 0.89 12.04; Rh -0.25 5.30 11.20; Rh 3.78 -1.34 -11.76; Rh -4.28 -1.34 -11.76; Rh 3.78 0.89 12.04; Rh -4.28 0.89 12.04; Rh -0.25 3.11 -12.58; Rh -0.25 -3.47 -12.58; Rh 2.44 3.11 -12.58; Rh 2.44 -3.47 -12.58"}, "run_times": ["relaxations with the learned potential PET-MAD, which propose the guest's sites, 3 runs (108 to 128 atoms): 111 to 304 s each on 16 vCPUs (AMD EPYC, Intel Xeon).", "r²SCAN relaxation, 13 runs (108 to 129 atoms): 100 to 1,338 s each on 8 vCPUs (AMD EPYC, Intel Xeon).", "r²SCAN single point, with a search for lower electronic states, in the DFT code, 4 runs (108 to 129 atoms): 33 to 174 s each on one H200.", "r²SCAN single point, with a search for lower electronic states, in the DFT code (108 atoms): 35 s on one H100.", "PBEsol stresses of the perfect crystal, for its lattice, in the DFT code (1 atoms): 6 s on 16 vCPUs (AMD EPYC).", "PBEsol single point, with a search for lower electronic states, in the DFT code, 6 runs (108 to 129 atoms): 20 to 37 s each on one H200.", "RPBE stresses of the perfect crystal, for its lattice, in the DFT code (1 atoms): 5 s on 16 vCPUs (AMD EPYC).", "RPBE single point, with a search for lower electronic states, in the DFT code (108 atoms): 22 s on one H100.", "RPBE single point, with a search for lower electronic states, in the DFT code, 5 runs (108 to 129 atoms): 19 to 35 s each on one H200.", "r²SCAN single point, with a search for lower electronic states, in the DFT code, 7 runs (128 to 129 atoms): 921 to 1,437 s each on 16 vCPUs (AMD EPYC, Intel Xeon).", "PBEsol single point, with a search for lower electronic states, in the DFT code (128 atoms): 483 s on 16 vCPUs (AMD EPYC).", "RPBE single point, with a search for lower electronic states, in the DFT code (128 atoms): 634 s on 16 vCPUs (AMD EPYC).", "r²SCAN relaxation (128 atoms): 321 s on 16 vCPUs (AMD EPYC).", "r²SCAN relaxation, 6 runs (128 to 129 atoms): 15 to 23 s each on one H200."]}